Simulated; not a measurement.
{"subject": "Diffusion of Au along the coincidence interface of Ru(0001) with Ti-terminated TiN(111)", "series": ["Solutes and the host's own atoms diffusing along the coincidence interface of Ru(0001) with Ti-terminated TiN(111), in which the moving element changes", "Diffusion of Au along interfaces of Ru (hcp), in which the liner or cap changes"], "method": "Plane-wave PAW r²SCAN, at a cutoff of 510 eV, with no spin–orbit coupling, zero-point energy, tunnelling or entropy. The periodic cell has 187 sites and one defect, 10.8 Å from its images. Its size is fixed, as are the atoms at its second interface, 12.9 Å away through the Ru and 9.5 Å on the other side. The perfect crystal's cell has 96 sites, and meshes that are about as dense. A learned potential proposed the defect's forms and the hops between them, some of several atoms at once, from 4.5 Å into the Ru, where heights are negative, to 1.0 Å beyond the interface. The guest wasn't tried on the sites of the TiN or inside that, where it may lie lower. An optimiser of ours then relaxed on r²SCAN's forces the forms that might be lowest, and the forms and saddles of the lowest routes, aiming at 0.03 eV/Å, on 4 k-points and with a Gaussian smearing of 0.25 eV. Those runs had no spin. It passed by those of the host's hops that the potential, corrected by the case's DFT results, put about 0.3 eV or more under their route's top. Hops in which atoms pass from site to site in a ring round the cell were left out. Each relaxed hop was traced from end to end, in steps that move no atom by more than about 1 Å, so a short one may have no points but its ends and its top. No frequencies were calculated. Each energy is a single point on 25 k-points, with a search for lower electronic states, extrapolated from a smearing of 0.15 eV. There the program solves a few k-points and interpolates to the rest, and the search's trials take a coarser mesh. The other methods are such single points on r²SCAN's deciding structures, on 25 k-points, scaled to their own volume of Ru: PBEsol (480 eV, lengths × 0.9954) and RPBE (480 eV, lengths × 1.0116). Lengths, charges and moments are r²SCAN's. A route is a chain of hops that carries Au on without end, at least partly along the named direction, and its migration barrier is its highest point over that defect's lowest form. A guest and its vacancy or extra atom travel together, within about half the cell's width, so routes on which they part are left out. Each activation energy counts from the lowest state in its own cell, so where the interface binds the mover it can have a higher one than the crystal and still carry more. An activation energy adds the cost of forming that defect from the lowest state of Au in the same cell, with the host's atoms taken from or given to the perfect crystal.", "known_errors": "In random cases without a gap, a second search, twice as hard and on another potential, changed the easiest direction's value by 0.03 eV on average (2% of the mean value), and by over 0.1 eV in 4 of 32, and the other direction's by 0.02 eV on average (1% of the mean value), and by over 0.1 eV in 3 of 32. In tests, mostly of metals' grain boundaries, a new search in a cell of about twice the area changed the easiest direction's value by 0.15 eV on average (8% of the mean value), and by over 0.1 eV in 7 of 12, and the other direction's by 0.13 eV on average (6% of the mean value), and by over 0.1 eV in 3 of 11. One ordered boundary or interface at 0 K isn't a real one, which is more disordered and has many routes.", "lab_check": "This sort missed its lab check, of activation energies along wires' interfaces. Differences between liners or caps were off by 0.39 eV, or 128% of their measured size. Real liners and caps are often amorphous, and ours are crystals.", "clean_interface": {"method": "r²SCAN", "surface_cells_of_wire_and_partner": [16, 13], "angle_between_their_shortest_lattice_vectors_deg": 13.9, "wire_strain_percent": 0, "partner_principal_strains_percent": [0.3, 0.3], "wire_thickness_A": 12.9, "partner_thickness_A": 9.5, "wire_atoms_in_a_full_layer": 16, "wire_atoms_added_at_the_interface": 0, "wires_outer_layers": [{"atoms": 16, "spacing_from_the_partners_first_layer_A": 2.24}], "pairs_across_the_interface": {"Ru-N": {"shortest_A": 3.45}, "Ru-Ti": {"shortest_A": 2.41, "within_3.67_A": {"pairs_per_nm2": 53.3, "mean_A": 2.99}}}, "work_of_separation_J_m2": 5.19, "work_of_parting_one_layer_within_the_wire_J_m2": 4.95, "found_by": "learned potentials' searches over translations and the number of the wire's atoms, with the lowest forms relaxed in r²SCAN. The orientation and termination were chosen, and the interface was kept sharp."}, "at_the_interface": [{"defect": "Au on a site", "searched": {"PET-MAD": {"starts": 28, "forms": 12}, "r²SCAN": {"forms": 5}}, "forms": [{"form": "A", "Au": {"height_A": -0.98, "neighbours_A": {"Ru": [2.7, 2.7, 2.7, 2.77, 2.77, 2.78, 2.78, 2.78, 2.78], "Ti": [2.76, 2.77, 2.77]}, "next_atom_beyond_those_A": 3.3, "Voronoi_volume_A3": 14.8, "from_the_nearest_Ru_site_A": 0.14, "Bader_charge_e": -0.87}, "over_the_lowest_form_eV": {"r²SCAN": 0.0}}, {"form": "B", "Au": {"height_A": -0.99, "neighbours_A": {"Ti": [2.68, 2.69, 2.96], "Ru": [2.72, 2.75, 2.76, 2.76, 2.77, 2.78, 2.78, 2.8, 2.83]}, "next_atom_beyond_those_A": 3.56, "Voronoi_volume_A3": 15.0, "from_the_nearest_Ru_site_A": 0.1, "Bader_charge_e": -0.93}, "over_the_lowest_form_eV": {"r²SCAN": 0.03}}, {"form": "C", "Au": {"height_A": -1.01, "neighbours_A": {"Ti": [2.58, 2.82], "Ru": [2.69, 2.73, 2.73, 2.75, 2.77, 2.77, 2.78, 2.79, 2.81]}, "next_atom_beyond_those_A": 3.17, "Voronoi_volume_A3": 15.1, "from_the_nearest_Ru_site_A": 0.11, "Bader_charge_e": -0.87}, "over_the_lowest_form_eV": {"r²SCAN": 0.1}}], "lowest_form_over_the_lowest_state_of_Au_here_eV": {"r²SCAN": 0.0, "PBEsol": 0.0, "RPBE": 0.0}}, {"defect": "Au in place of Ru, with one Ru vacancy", "searched": {"PET-MAD": {"starts": 292, "forms": 265, "paths": 491}, "r²SCAN": {"forms": 23, "paths": 15, "further_tops_looked_at": 9}}, "forms": [{"form": "A", "Au": {"height_A": -1.02, "neighbours_A": {"Ti": [2.54, 2.83], "Ru": [2.7, 2.72, 2.72, 2.74, 2.74, 2.82, 2.86, 2.93]}, "next_atom_beyond_those_A": 3.34, "Voronoi_volume_A3": 16.4, "from_the_nearest_Ru_site_A": 0.16, "Bader_charge_e": -0.93}, "emptiest_Ru_site_before_it_was_emptied": {"height_A": -1.21, "neighbours_A": {"Ti": [2.41], "Ru": [2.59, 2.59, 2.63, 2.67, 2.67, 2.68, 2.68, 2.69, 2.75]}, "next_atom_beyond_those_A": 3.48, "Voronoi_volume_A3": 14.1}, "nearest_atom_to_that_site_now_A": 2.2, "Au_to_that_A": 2.53, "over_the_lowest_form_eV": {"r²SCAN": 0.0}}, {"form": "B", "Au": {"height_A": -1.04, "neighbours_A": {"Ti": [2.55, 2.85, 3.09], "Ru": [2.68, 2.68, 2.71, 2.72, 2.75, 2.77, 2.84, 2.93]}, "next_atom_beyond_those_A": 3.35, "Voronoi_volume_A3": 15.9, "from_the_nearest_Ru_site_A": 0.08, "Bader_charge_e": -0.92}, "emptiest_Ru_site_before_it_was_emptied": {"height_A": -1.21, "neighbours_A": {"Ti": [2.41], "Ru": [2.59, 2.59, 2.63, 2.67, 2.67, 2.68, 2.68, 2.69, 2.75]}, "next_atom_beyond_those_A": 3.48, "Voronoi_volume_A3": 14.1}, "nearest_atom_to_that_site_now_A": 2.2, "Au_to_that_A": 2.72, "over_the_lowest_form_eV": {"r²SCAN": 0.04}}, {"form": "C", "Au": {"height_A": -1.04, "neighbours_A": {"Ti": [2.51, 2.95, 3.02], "Ru": [2.67, 2.69, 2.69, 2.72, 2.8, 2.85, 2.9, 2.95]}, "next_atom_beyond_those_A": 3.6, "Voronoi_volume_A3": 16.1, "from_the_nearest_Ru_site_A": 0.11, "Bader_charge_e": -0.96}, "emptiest_Ru_site_before_it_was_emptied": {"height_A": -1.21, "neighbours_A": {"Ti": [2.41], "Ru": [2.59, 2.59, 2.63, 2.67, 2.67, 2.68, 2.68, 2.69, 2.75]}, "next_atom_beyond_those_A": 3.48, "Voronoi_volume_A3": 14.1}, "nearest_atom_to_that_site_now_A": 2.23, "Au_to_that_A": 2.63, "over_the_lowest_form_eV": {"r²SCAN": 0.08}}, {"form": "D", "Au": {"height_A": -1.02, "neighbours_A": {"Ti": [2.58, 2.78], "Ru": [2.67, 2.72, 2.73, 2.73, 2.77, 2.78, 2.78, 2.93]}, "next_atom_beyond_those_A": 3.26, "Voronoi_volume_A3": 16.3, "from_the_nearest_Ru_site_A": 0.13, "Bader_charge_e": -0.91}, "emptiest_Ru_site_before_it_was_emptied": {"height_A": -1.1, "neighbours_A": {"Ti": [2.55, 2.86], "Ru": [2.64, 2.65, 2.65, 2.66, 2.67, 2.68, 2.73, 2.73, 2.79]}, "next_atom_beyond_those_A": 3.27, "Voronoi_volume_A3": 14.3}, "nearest_atom_to_that_site_now_A": 2.43, "Au_to_that_A": 2.67, "over_the_lowest_form_eV": {"r²SCAN": 0.67}}, {"form": "E", "Au": {"height_A": -1.02, "neighbours_A": {"Ti": [2.6, 2.8, 3.06], "Ru": [2.66, 2.73, 2.73, 2.74, 2.75, 2.79, 2.84, 2.85]}, "next_atom_beyond_those_A": 3.35, "Voronoi_volume_A3": 16.2, "from_the_nearest_Ru_site_A": 0.14, "Bader_charge_e": -0.91}, "emptiest_Ru_site_before_it_was_emptied": {"height_A": -1.11, "neighbours_A": {"Ti": [2.54, 2.89], "Ru": [2.63, 2.64, 2.64, 2.64, 2.66, 2.69, 2.73, 2.75, 2.8]}, "next_atom_beyond_those_A": 3.24, "Voronoi_volume_A3": 14.2}, "nearest_atom_to_that_site_now_A": 2.45, "Au_to_that_A": 2.65, "over_the_lowest_form_eV": {"r²SCAN": 0.67}}, {"form": "F", "Au": {"height_A": -1.01, "neighbours_A": {"Ti": [2.59, 2.74], "Ru": [2.68, 2.7, 2.74, 2.77, 2.85, 2.85, 2.87, 2.87]}, "next_atom_beyond_those_A": 3.3, "Voronoi_volume_A3": 16.9, "from_the_nearest_Ru_site_A": 0.2, "Bader_charge_e": -0.91}, "emptiest_Ru_site_before_it_was_emptied": {"height_A": -1.12, "neighbours_A": {"Ru": [2.64, 2.64, 2.64, 2.64, 2.64, 2.64, 2.73, 2.73, 2.73], "Ti": [2.83, 2.83, 2.83]}, "next_atom_beyond_those_A": 3.45, "Voronoi_volume_A3": 14.0}, "nearest_atom_to_that_site_now_A": 2.47, "Au_to_that_A": 2.47, "over_the_lowest_form_eV": {"r²SCAN": 0.82}}, {"form": "G", "Au": {"height_A": -1.01, "neighbours_A": {"Ti": [2.58, 2.79], "Ru": [2.71, 2.71, 2.73, 2.73, 2.75, 2.8, 2.8, 2.81, 2.83]}, "next_atom_beyond_those_A": 3.23, "Voronoi_volume_A3": 15.1, "from_the_nearest_Ru_site_A": 0.12, "Bader_charge_e": -0.86}, "emptiest_Ru_site_before_it_was_emptied": {"height_A": -1.11, "neighbours_A": {"Ti": [2.54, 2.89], "Ru": [2.63, 2.64, 2.64, 2.64, 2.66, 2.69, 2.73, 2.75, 2.8]}, "next_atom_beyond_those_A": 3.24, "Voronoi_volume_A3": 14.2}, "nearest_atom_to_that_site_now_A": 2.42, "Au_to_that_A": 4.53, "over_the_lowest_form_eV": {"r²SCAN": 0.97}}], "lowest_form_over_the_lowest_state_of_Au_here_eV": {"r²SCAN": 1.42, "PBEsol": 1.56, "RPBE": 1.31}, "main_hops": [{"hop": 1, "between_forms": ["E", "D"], "atoms_that_move_A": [["Au", 2.59]], "Au_at_the_top": {"height_A": -0.9, "neighbours_A": {"Ti": [2.54, 2.65], "Ru": [2.55, 2.57, 2.62]}, "next_atom_beyond_those_A": 3.07, "Voronoi_volume_A3": 18.3, "Bader_charge_e": -0.88}, "top_over_its_two_ends_eV": {"r²SCAN": [1.12, 1.12]}, "top_over_the_lowest_form_eV": {"r²SCAN": 1.79}}, {"hop": 2, "between_forms": ["one that isn't listed", "one that isn't listed"], "atoms_that_move_A": [["Ru", 2.53]], "Ru_at_the_top": {"height_A": -0.94, "neighbours_A": {"Ti": [2.51, 2.64, 3.01], "Ru": [2.52, 2.53, 2.6, 2.9, 3.03, 3.07]}, "next_atom_beyond_those_A": 3.31, "Voronoi_volume_A3": 17.0, "Bader_charge_e": -0.62}, "top_over_the_lowest_form_eV": {"r²SCAN": 2.3}}, {"hop": 3, "between_forms": ["one that isn't listed", "one that isn't listed"], "atoms_that_move_A": [["Ru", 2.66]], "Ru_at_the_top": {"height_A": -0.9, "neighbours_A": {"Ru": [2.47, 2.53, 2.55], "Ti": [2.5, 2.58]}, "next_atom_beyond_those_A": 2.84, "Voronoi_volume_A3": 17.3, "Bader_charge_e": -0.62}, "top_over_the_lowest_form_eV": {"r²SCAN": 2.37}}, {"hop": 4, "between_forms": ["one that isn't listed", "one that isn't listed"], "atoms_that_move_A": [["Ru", 2.88]], "Ru_at_the_top": {"height_A": -0.83, "neighbours_A": {"Ru": [2.43, 2.59], "Ti": [2.44, 2.48], "Au": [2.59]}, "next_atom_beyond_those_A": 3.02, "Voronoi_volume_A3": 17.6, "Bader_charge_e": -0.64}, "top_over_the_lowest_form_eV": {"r²SCAN": 2.39}}, {"hop": 5, "between_forms": ["F", "G"], "atoms_that_move_A": [["Ru", 2.47]], "Ru_at_the_top": {"height_A": -0.89, "neighbours_A": {"Ti": [2.43, 2.76, 2.78], "Ru": [2.5, 2.56, 2.57]}, "next_atom_beyond_those_A": 3.07, "Voronoi_volume_A3": 17.6, "Bader_charge_e": -0.65, "moment_muB": 0.47}, "top_over_its_two_ends_eV": {"r²SCAN": [1.58, 1.44]}, "top_over_the_lowest_form_eV": {"r²SCAN": 2.41}}], "lowest_route_along_[2-1-10]": {"hops_in_a_repeat": 39, "repeat_A": {"[2-1-10]": 5.41, "[01-10]": 9.37}, "highest_hop": 5, "migration_barrier_eV": {"r²SCAN": 2.41, "PBEsol": 2.55, "RPBE": 2.26}}, "lowest_route_along_[01-10]": {"hops_in_a_repeat": 39, "repeat_A": {"[2-1-10]": 5.41, "[01-10]": 9.37}, "highest_hop": 5, "migration_barrier_eV": {"r²SCAN": 2.41, "PBEsol": 2.55, "RPBE": 2.26}}}, {"defect": "Au as an interstitial, or on a site beside an interstitial Ru atom", "not_calculated": "The learned potential put this defect's forms, and any routes that it found, over 1 eV above another's."}], "result": {"along [2-1-10]": {"carried_in_r²SCAN_by": "Au in place of Ru, with one Ru vacancy", "activation_energy_eV": {"r²SCAN": 3.83, "PBEsol": 4.11, "RPBE": 3.57}}, "along [01-10]": {"carried_in_r²SCAN_by": "Au in place of Ru, with one Ru vacancy", "activation_energy_eV": {"r²SCAN": 3.83, "PBEsol": 4.11, "RPBE": 3.57}}, "log10_rates": {"about": "The common logarithm of (kT/h) exp(−E/kT), per second, with that activation energy as E. The prefactor is assumed, and entropies and correlation are left out, so it may be off by a few powers of ten.", "at_100_C": {"easiest direction": {"r²SCAN": -38.8, "PBEsol": -42.6, "RPBE": -35.3, "spread": 7.3}}, "at_400_C": {"easiest direction": {"r²SCAN": -15.5, "PBEsol": -17.6, "RPBE": -13.6, "spread": 4.0}}}}, "structures": {"of": "Au in place of Ru, with one Ru vacancy, at the interface, relaxed in r²SCAN", "cell_A": [[10.8172, 0.0, 0.0], [-5.4086, 9.368, 0.0], [5.4086, -3.1227, 22.3658]], "interface_at_z_A": 11.18, "symbols": "N N N N N N N N N N N N N Ti Ti Ti Ti Ti Ti Ti Ti Ti Ti Ti Ti Ti Ru Ru Ru Ru Ru Ru Ru Ru Ru Ru Ru Ru Ru Ru Ru Ru Ti Ti Ti Ti Ti Ti Ti Ti Ti Ti Ti Ti Ti N N N N N N N N N N N N N Ti Ti Ti Ti Ti Ti Ti Ti Ti Ti Ti Ti Ti N N N N N N N N N N N N N Ti Ti Ti Ti Ti Ti Ti Ti Ti Ti Ti Ti Ti Ru Ru Ru Ru Ru Ru Ru Ru Ru Ru Ru Ru Ru Ru Ru Ru Ru Ru Ru Ru Ru Ru Ru Ru Ru Ru Ru Ru Ru Ru Ru Ru Ru Ru Ru Ru Ru Ru Ru Ru Ru Ru Ru Ru Ru Ru Ru Ru Ru Ru Ru Ru Ru Ru Ru Ru Ru Ru Ru Ru Ru Ru Ru Ru Ru Ru Ru Ru Ru Ru Ru Ru Ru Ru Ru Ru Ru Ru Au", "lowest_form_A": [[9.99, 3.34, 18.35], [12.06, 1.21, 18.32], [2.09, 4.08, 18.36], [14.12, -0.96, 18.36], [4.12, 1.94, 18.35], [5.0, 4.84, 18.37], [0.02, 6.22, 18.4], [6.19, -0.24, 18.4], [7.04, 2.65, 18.37], [7.91, 5.51, 18.37], [8.33, -2.35, 18.4], [9.15, 0.51, 18.36], [11.24, -1.65, 18.35], [8.7, 2.21, 19.55], [10.82, 0.04, 19.5], [11.66, 2.86, 19.5], [12.87, -2.19, 19.55], [2.87, 0.72, 19.5], [3.78, 3.61, 19.55], [9.57, 5.0, 19.54], [4.91, -1.5, 19.53], [5.77, 1.47, 19.54], [6.65, 4.33, 19.54], [1.76, 5.74, 19.53], [7.88, -0.61, 19.53], [4.61, 6.52, 19.54], [1.18, 5.91, 21.86], [5.34, -1.08, 21.86], [3.97, 1.2, 21.75], [2.53, 3.52, 21.76], [3.86, 5.81, 21.76], [8.02, -1.2, 21.86], [6.76, 1.18, 21.76], [5.32, 3.51, 21.74], [6.6, 5.89, 21.74], [10.68, -1.15, 21.75], [9.41, 1.17, 21.76], [8.02, 3.59, 21.74], [9.32, 6.0, 21.76], [13.42, -1.06, 21.76], [12.06, 1.21, 21.77], [10.7, 3.58, 21.75], [7.53, 7.24, 12.27], [9.52, 5.09, 12.29], [5.01, -1.39, 12.34], [0.74, 2.98, 12.31], [1.65, 5.82, 12.32], [7.89, -0.77, 12.38], [2.96, 0.84, 12.28], [3.74, 3.67, 12.3], [4.6, 6.48, 12.28], [10.85, -0.03, 12.1], [5.81, 1.51, 12.28], [6.64, 4.36, 12.3], [8.68, 2.21, 12.32], [-1.65, 6.76, 13.49], [0.39, 4.62, 13.49], [1.24, 7.47, 13.52], [2.46, 2.47, 13.44], [3.32, 5.34, 13.49], [9.59, -1.17, 13.43], [4.57, 0.28, 13.48], [5.39, 3.17, 13.47], [6.27, 6.04, 13.46], [12.48, -0.43, 13.39], [7.46, 0.96, 13.47], [8.3, 3.86, 13.47], [10.38, 1.68, 13.4], [7.91, 5.55, 14.68], [9.97, 3.39, 14.68], [0.0, 6.27, 14.68], [12.04, 1.23, 14.61], [2.07, 4.12, 14.67], [2.91, 7.0, 14.69], [3.31, -0.93, 14.66], [4.14, 1.95, 14.67], [4.99, 4.85, 14.68], [11.23, -1.64, 14.63], [6.22, -0.21, 14.69], [7.05, 2.65, 14.68], [9.16, 0.51, 14.63], [9.56, 5.06, 15.92], [11.64, 2.9, 15.89], [1.66, 5.79, 15.94], [2.89, 0.74, 15.89], [3.73, 3.64, 15.91], [4.58, 6.52, 15.92], [4.98, -1.42, 15.93], [5.8, 1.46, 15.92], [6.65, 4.35, 15.92], [12.89, -2.14, 15.9], [7.9, -0.7, 15.93], [8.72, 2.17, 15.9], [10.81, 0.02, 15.88], [8.31, 3.84, 17.16], [10.39, 1.68, 17.14], [0.41, 4.57, 17.17], [12.48, -0.46, 17.14], [2.48, 2.42, 17.15], [3.33, 5.31, 17.16], [9.15, 6.73, 17.16], [4.56, 0.25, 17.17], [5.38, 3.14, 17.16], [6.25, 6.03, 17.15], [6.65, -1.91, 17.2], [7.47, 0.98, 17.16], [9.56, -1.18, 17.16], [10.68, 0.43, 1.6], [9.36, 2.77, 1.55], [8.01, 5.09, 1.52], [6.64, 7.44, 1.55], [2.59, 0.39, 1.59], [1.27, 2.76, 1.59], [-0.08, 5.09, 1.54], [-1.46, 7.41, 1.53], [5.28, 0.39, 1.54], [3.95, 2.75, 1.55], [2.61, 5.12, 1.54], [1.24, 7.44, 1.5], [7.98, 0.42, 1.54], [6.64, 2.75, 1.52], [5.3, 5.11, 1.52], [3.94, 7.47, 1.53], [9.34, -0.38, 3.66], [8.0, 1.97, 3.66], [6.65, 4.3, 3.65], [5.29, 6.64, 3.66], [1.24, -0.39, 3.68], [-0.11, 1.98, 3.68], [-1.46, 4.32, 3.65], [-2.82, 6.64, 3.65], [3.95, -0.4, 3.66], [2.61, 1.96, 3.69], [1.26, 4.32, 3.66], [-0.1, 6.64, 3.65], [6.65, -0.38, 3.65], [5.3, 1.95, 3.66], [3.95, 4.31, 3.65], [2.59, 6.65, 3.65], [8.01, 0.4, 5.83], [6.66, 2.74, 5.82], [5.3, 5.07, 5.82], [3.94, 7.41, 5.82], [10.7, 0.39, 5.8], [9.36, 2.75, 5.82], [8.0, 5.07, 5.82], [6.64, 7.4, 5.82], [2.6, 0.38, 5.8], [1.24, 2.72, 5.82], [-0.11, 5.08, 5.83], [-1.47, 7.4, 5.82], [5.31, 0.39, 5.82], [3.97, 2.72, 5.83], [2.6, 5.07, 5.83], [1.24, 7.42, 5.82], [9.4, -0.4, 7.89], [8.04, 1.98, 7.92], [6.65, 4.28, 7.96], [5.27, 6.61, 7.95], [12.01, -0.4, 7.89], [10.7, 1.9, 7.94], [9.35, 4.31, 7.94], [7.98, 6.63, 7.93], [3.95, -0.42, 7.91], [2.61, 1.91, 7.91], [1.25, 4.26, 7.92], [-0.11, 6.63, 7.94], [6.66, -0.4, 7.93], [5.33, 1.93, 7.95], [3.95, 4.25, 7.93], [2.58, 6.6, 7.94], [6.69, 2.75, 10.11], [5.27, 5.01, 10.09], [3.88, 7.35, 10.1], [9.47, 2.84, 10.1], [7.97, 5.11, 10.1], [6.52, 7.46, 10.05], [2.56, 0.29, 9.97], [1.28, 2.64, 10.0], [-0.04, 5.1, 10.06], [-1.47, 7.38, 10.08], [5.24, 0.29, 10.09], [3.99, 2.62, 10.08], [2.58, 4.98, 10.07], [1.22, 7.39, 10.07], [8.16, 0.44, 10.16]], "top_of_the_easiest_route_A": [[9.99, 3.34, 18.35], [12.06, 1.21, 18.32], [2.09, 4.08, 18.36], [14.12, -0.96, 18.36], [4.12, 1.94, 18.35], [5.0, 4.84, 18.37], [0.02, 6.22, 18.4], [6.19, -0.24, 18.4], [7.04, 2.65, 18.37], [7.91, 5.51, 18.37], [8.33, -2.35, 18.4], [9.15, 0.51, 18.36], [11.24, -1.65, 18.35], [8.7, 2.21, 19.55], [10.82, 0.04, 19.5], [11.66, 2.86, 19.5], [12.87, -2.19, 19.55], [2.87, 0.72, 19.5], [3.78, 3.61, 19.55], [9.57, 5.0, 19.54], [4.91, -1.5, 19.53], [5.77, 1.47, 19.54], [6.65, 4.33, 19.54], [1.76, 5.74, 19.53], [7.88, -0.61, 19.53], [4.61, 6.52, 19.54], [1.18, 5.91, 21.86], [5.34, -1.08, 21.86], [3.97, 1.2, 21.75], [2.53, 3.52, 21.76], [3.86, 5.81, 21.76], [8.02, -1.2, 21.86], [6.76, 1.18, 21.76], [5.32, 3.51, 21.74], [6.6, 5.89, 21.74], [10.68, -1.15, 21.75], [9.41, 1.17, 21.76], [8.02, 3.59, 21.74], [9.32, 6.0, 21.76], [13.42, -1.06, 21.76], [12.06, 1.21, 21.77], [10.7, 3.58, 21.75], [7.54, 7.21, 12.3], [9.59, 5.1, 12.12], [5.04, -1.44, 12.31], [0.8, 2.88, 12.32], [1.67, 5.79, 12.37], [7.89, -0.7, 12.32], [3.02, 0.77, 12.31], [3.78, 3.64, 12.31], [4.65, 6.42, 12.34], [10.88, -0.09, 12.32], [5.87, 1.47, 12.27], [6.7, 4.32, 12.3], [8.74, 2.15, 12.3], [-1.61, 6.72, 13.46], [0.42, 4.57, 13.43], [1.27, 7.46, 13.49], [2.5, 2.43, 13.44], [3.36, 5.3, 13.51], [9.58, -1.2, 13.46], [4.61, 0.25, 13.49], [5.42, 3.14, 13.47], [6.29, 6.0, 13.47], [12.55, -0.47, 13.45], [7.49, 0.95, 13.49], [8.35, 3.84, 13.44], [10.41, 1.65, 13.44], [7.94, 5.52, 14.66], [9.99, 3.37, 14.65], [0.02, 6.24, 14.68], [12.08, 1.21, 14.64], [2.11, 4.09, 14.68], [2.94, 6.99, 14.69], [3.34, -0.96, 14.68], [4.17, 1.94, 14.68], [5.02, 4.82, 14.7], [11.26, -1.68, 14.68], [6.24, -0.24, 14.68], [7.08, 2.63, 14.68], [9.17, 0.48, 14.66], [9.58, 5.04, 15.91], [11.65, 2.89, 15.89], [1.67, 5.78, 15.93], [2.92, 0.73, 15.9], [3.75, 3.62, 15.92], [4.59, 6.5, 15.92], [5.0, -1.44, 15.93], [5.82, 1.45, 15.92], [6.67, 4.33, 15.92], [12.92, -2.16, 15.91], [7.91, -0.71, 15.93], [8.74, 2.17, 15.9], [10.83, 0.0, 15.9], [8.32, 3.83, 17.15], [10.4, 1.68, 17.15], [0.42, 4.57, 17.16], [12.49, -0.47, 17.15], [2.49, 2.42, 17.15], [3.33, 5.3, 17.16], [9.16, 6.72, 17.16], [4.57, 0.24, 17.17], [5.39, 3.14, 17.16], [6.26, 6.02, 17.16], [6.65, -1.92, 17.2], [7.48, 0.97, 17.16], [9.57, -1.19, 17.17], [10.66, 0.45, 1.59], [9.34, 2.78, 1.55], [7.99, 5.11, 1.52], [6.62, 7.46, 1.55], [2.57, 0.4, 1.59], [1.25, 2.79, 1.59], [-0.1, 5.11, 1.54], [-1.48, 7.43, 1.53], [5.26, 0.41, 1.53], [3.94, 2.76, 1.55], [2.6, 5.13, 1.53], [1.22, 7.46, 1.51], [7.96, 0.44, 1.53], [6.62, 2.77, 1.52], [5.28, 5.13, 1.52], [3.92, 7.48, 1.54], [9.3, -0.34, 3.66], [7.96, 2.0, 3.64], [6.61, 4.33, 3.64], [5.25, 6.68, 3.65], [1.2, -0.36, 3.68], [-0.14, 2.01, 3.68], [-1.49, 4.34, 3.64], [-2.86, 6.67, 3.65], [3.92, -0.36, 3.66], [2.57, 1.99, 3.68], [1.22, 4.35, 3.67], [-0.14, 6.68, 3.64], [6.61, -0.35, 3.65], [5.27, 1.98, 3.64], [3.92, 4.34, 3.65], [2.56, 6.68, 3.66], [7.95, 0.45, 5.82], [6.6, 2.78, 5.82], [5.25, 5.11, 5.81], [3.87, 7.46, 5.83], [10.64, 0.44, 5.8], [9.3, 2.8, 5.82], [7.94, 5.12, 5.81], [6.58, 7.45, 5.81], [2.54, 0.42, 5.8], [1.19, 2.8, 5.81], [-0.17, 5.13, 5.81], [-1.54, 7.46, 5.79], [5.26, 0.42, 5.82], [3.92, 2.77, 5.81], [2.55, 5.11, 5.82], [1.18, 7.46, 5.81], [9.27, -0.33, 7.91], [7.95, 2.03, 7.91], [6.58, 4.34, 7.94], [5.2, 6.66, 7.9], [11.96, -0.36, 7.89], [10.65, 2.02, 7.89], [9.31, 4.39, 7.92], [7.9, 6.68, 7.93], [3.87, -0.35, 7.92], [2.56, 1.98, 7.88], [1.16, 4.38, 7.95], [-0.21, 6.71, 7.88], [6.62, -0.38, 7.94], [5.28, 1.98, 7.91], [3.92, 4.29, 7.94], [2.47, 6.64, 7.91], [7.97, 0.6, 10.09], [6.64, 2.81, 10.08], [5.22, 5.05, 10.11], [10.6, 0.53, 10.01], [9.37, 2.87, 10.05], [7.92, 5.17, 10.09], [6.47, 7.48, 10.08], [2.44, 0.42, 9.97], [1.26, 2.75, 9.96], [0.51, 6.27, 10.29], [-1.72, 7.54, 10.07], [5.29, 0.23, 10.09], [3.98, 2.56, 10.09], [2.6, 4.91, 10.11], [3.64, 7.5, 10.17]]}, "run_times": ["search for forms and paths on the learned potential PET-MAD, 12 runs (186 to 187 atoms): 2 to 319 s each on 8 vCPUs (AMD EPYC, Intel Xeon).", "search for forms and paths on the learned potential PET-MAD, 2 runs (186 to 188 atoms): 2,201 to 6,809 s each on 16 vCPUs (Intel Xeon).", "force constants on the learned potential PET-MAD, from which DFT's optimiser starts, 16 runs (186 to 187 atoms): 82 to 334 s each on 8 vCPUs (AMD EPYC, Intel Xeon).", "r²SCAN relaxations of forms, paths and saddles in the DFT code, 22 runs (186 to 187 atoms): 17 to 124 s each on one H100.", "r²SCAN single point, with a search for lower electronic states, in the DFT code, 15 runs (186 to 187 atoms): 78 to 126 s each on one H100.", "PBEsol stresses of the perfect crystal, for its lattice, in the DFT code (2 atoms): 13 s on 16 vCPUs (AMD EPYC).", "PBEsol single point, with a search for lower electronic states, in the DFT code, 6 runs (186 to 187 atoms): 42 to 74 s each on one H100.", "RPBE stresses of the perfect crystal, for its lattice, in the DFT code (2 atoms): 13 s on 16 vCPUs (AMD EPYC).", "RPBE single point, with a search for lower electronic states, in the DFT code, 6 runs (186 to 187 atoms): 43 to 100 s each on one H100.", "r²SCAN single point, with a search for lower electronic states, in the DFT code (187 atoms): 119 s on one H200.", "PBEsol single point, with a search for lower electronic states, in the DFT code (187 atoms): 71 s on one H200.", "RPBE single point, with a search for lower electronic states, in the DFT code (187 atoms): 74 s on one H200.", "r²SCAN single point, with a search for lower electronic states, in the DFT code (96 atoms): 584 s on 8 vCPUs (AMD EPYC).", "PBEsol single point, with a search for lower electronic states, in the DFT code (96 atoms): 355 s on 8 vCPUs (AMD EPYC).", "RPBE single point, with a search for lower electronic states, in the DFT code (96 atoms): 338 s on 8 vCPUs (AMD EPYC)."]}